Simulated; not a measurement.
{"series": "Paramagnetic Co on a site of a group-IV crystal, at the charge 0, with S = 1/2", "what_changes": "the host or the site, and with them perhaps the atom that holds the spin", "about": "These values are gathered from the members' own records, and the series may have further members that aren't given here. A pair of members is compared in the methods that have both. The methods disagree on it if two put it in opposite orders, each by more than any stated margin, and it's otherwise too close to tell if one is within that margin. Signs are counted likewise. A percentage is null where the mean size is within the margin. Agreement between methods doesn't show that they're right.", "quantities": [{"quantity": "the isotropic hyperfine coupling of ⁵⁹Co, in MHz", "methods_and_checks": ["These are calculated by DFT in VASP, in HSE06, a dielectric-dependent PBE0, r²SCAN and PBEsol, all at HSE06's static structure, with no spin–orbit coupling. Even in the hybrids, a small isotropic part can be off by tens of per cent or more for that reason, as each record's tests on radicals show. Each cell has one k-point. For the same spin density a coupling goes as 1/S. Against measured couplings, HSE06's median error in size was 7% for nuclei other than transition-metal guests' own, which passed our check, and 39% for those, which missed it: d³ and d⁵ ions were too small, and the d⁷ and d⁸ ions of Co, Ni and Cu too large."], "members": [{"member": "Co_C(0) in diamond", "HSE06": -30.9, "DD-PBE0": -29.7, "PBEsol": -16.6}, {"member": "Co_Ge(0) in germanium", "note": "has opposed spins; no value for PBEsol, whose state differs from HSE06's", "HSE06": -127.0, "DD-PBE0": -78.7}, {"member": "Co_Si(0) in 3C-SiC", "note": "no value for PBEsol, whose state differs from HSE06's; its own record has a further note", "HSE06": -62.9, "DD-PBE0": -66.8}, {"member": "Co_Si(0) in 4H-SiC", "note": "on the hexagonal site of Si", "HSE06": -68.8, "DD-PBE0": -73.2, "PBEsol": -54.2}, {"member": "Co_Si(0) in SiGe, ordered as zinc blende (the real alloy is random)", "note": "has opposed spins; no value for PBEsol, whose state differs from HSE06's; its own record has a further note. The energy changes little in HSE06 as the spin is shared otherwise among its atoms, so a real centre may share it otherwise, or show an average.", "HSE06": -121.0, "DD-PBE0": -82.1}, {"member": "Co_Si(0) in silicon", "note": "no value for PBEsol, whose state differs from HSE06's", "HSE06": -110.0, "DD-PBE0": -65.3}]}, {"quantity": "the net spin in the space that is nearer to the guest than to any other atom, in electrons", "methods_and_checks": ["These are calculated by DFT in VASP, in HSE06, a dielectric-dependent PBE0, r²SCAN and PBEsol, all at HSE06's static structure, with no spin–orbit coupling. Even in the hybrids, a small isotropic part can be off by tens of per cent or more for that reason, as each record's tests on radicals show. Each cell has one k-point. For the same spin density a coupling goes as 1/S. Against measured couplings, HSE06's median error in size was 7% for nuclei other than transition-metal guests' own, which passed our check, and 39% for those, which missed it: d³ and d⁵ ions were too small, and the d⁷ and d⁸ ions of Co, Ni and Cu too large."], "members": [{"member": "Co_C(0) in diamond", "HSE06": 0.569, "DD-PBE0": 0.533, "r²SCAN": 0.506, "PBEsol": 0.462}, {"member": "Co_Ge(0) in germanium", "note": "has opposed spins; no value for PBEsol, whose state differs from HSE06's", "HSE06": 2.16, "DD-PBE0": 1.42, "r²SCAN": 1.671}, {"member": "Co_Si(0) in 3C-SiC", "note": "no value for PBEsol, whose state differs from HSE06's; its own record has a further note", "HSE06": 1.424, "DD-PBE0": 1.02, "r²SCAN": 0.807}, {"member": "Co_Si(0) in 4H-SiC", "note": "on the hexagonal site of Si", "HSE06": 1.457, "DD-PBE0": 1.01, "r²SCAN": 0.857, "PBEsol": 0.647}, {"member": "Co_Si(0) in SiGe, ordered as zinc blende (the real alloy is random)", "note": "has opposed spins; no value for PBEsol, whose state differs from HSE06's; its own record has a further note. The energy changes little in HSE06 as the spin is shared otherwise among its atoms, so a real centre may share it otherwise, or show an average.", "HSE06": 2.064, "DD-PBE0": 1.372, "r²SCAN": 1.565}, {"member": "Co_Si(0) in silicon", "note": "no value for PBEsol, whose state differs from HSE06's", "HSE06": 1.79, "DD-PBE0": 1.022, "r²SCAN": 1.152}], "agreement": {"margin": 0.02, "all methods": {"on_each_member's_sign": {"agree": 6, "disagree": 0}, "on_each_pair's_order": {"agree": 12, "disagree": 0, "too_close_to_tell": 3}}, "DD-PBE0 against HSE06": {"on_each_member's_sign": {"agree": 6, "disagree": 0}, "on_each_pair's_order": {"agree": 12, "disagree": 0, "too_close_to_tell": 3}, "mean_difference": -0.515, "mean_absolute_difference_as_percent_of_the_mean_size": 32.6, "mean_absolute_difference_in_changes_between_members_as_percent_of_their_mean_size": 48.1}, "r²SCAN against HSE06": {"on_each_member's_sign": {"agree": 6, "disagree": 0}, "on_each_pair's_order": {"agree": 15, "disagree": 0}, "mean_difference": -0.484, "mean_absolute_difference_as_percent_of_the_mean_size": 30.7, "mean_absolute_difference_in_changes_between_members_as_percent_of_their_mean_size": 32.9}, "PBEsol against HSE06": {"on_each_member's_sign": {"agree": 2, "disagree": 0}, "on_each_pair's_order": {"agree": 1, "disagree": 0}, "mean_difference": -0.459, "mean_absolute_difference_as_percent_of_the_mean_size": 45.3, "mean_absolute_difference_in_changes_between_members_as_percent_of_their_mean_size": 79.2}}}]}